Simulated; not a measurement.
{"formula": "Sc6Ag2CO", "space_group": "Fm-3m", "property": "orbital make-up of the electronic states", "method": {"name": "r²SCAN, with Löwdin's projections of the states", "program": "our DFT code", "known_error": "In our tests on 61 crystals, our DFT code and VASP agreed within 0.05 eV on a centre and 1 point on a share nine times in ten, but another choice of orbitals often changes a share by 10 to 60% of itself, and typically moves a centre by 0.1 eV, or by 0.3 for an early metal's d and 0.7 for a metal's p."}, "notes": ["Our DFT code projects the states on free atoms' orbitals, made orthogonal by Löwdin's method, and our own script averages over energy, so counts and shares are approximate.", "A shell's centre is the mean energy of the middle 80% of its filled states, over all its element's atoms, and its marks are the means around their 10% and 90% points. Its count includes its share of the bonds, so a formally empty shell has one too.", "What a shell has below the lowest energy that is counted, as in the 2s bands of N, O and F, is left out, so its count can be short.", "Energies are from the Fermi level, and states are counted down to −12 eV. A shell may have gaps between its marks, so its centre is a mean and needn't be a level. Weight in a distant band can pull a mark far out, and the centre too.", "Densities of states are of both spins, and are converged to about 5%, except beside narrow peaks and in dips. Those at the Fermi level are averaged over about 0.1 eV, so beside a steep edge they take in its tail.", "The rest of the states lies in shells that aren't named, such as most elements' outer s, or in no orbital, as between the atoms. Most metals' empty p shells aren't projected on, so their neighbours' counts and shares take in part of that weight.", "The d shell of Sc is wide enough to take in part of the neighbours' states, so its weight in the filled states and at the Fermi level can be too high."], "caution": "The crystal's structure or ground state is in some doubt; see the notes after the results.", "values": {"filled_shells": {"Sc 3d": {"electrons_per_atom": 1.8, "centre_eV": -1.83, "lower_mark_eV": -6.0, "upper_mark_eV": -0.3}, "Ag 4d": {"electrons_per_atom": 9.7, "centre_eV": -4.85, "lower_mark_eV": -5.0, "upper_mark_eV": -4.6}, "C 2p": {"electrons_per_atom": 3.5, "centre_eV": -2.91, "lower_mark_eV": -3.9, "upper_mark_eV": -2.2}, "O 2p": {"electrons_per_atom": 5.0, "centre_eV": -6.65, "lower_mark_eV": -6.8, "upper_mark_eV": -5.3}}, "states_at_the_fermi_level_per_eV_per_atom": 0.69, "mean_states_per_eV_per_atom_in_ranges_from_the_fermi_level": {"−1.5 to 0 eV": 0.61, "−0.3 to 0 eV": 0.49, "0 to 0.3 eV": 0.92, "0 to 1.5 eV": 0.75}, "shares_at_the_fermi_level_percent": {"Sc 3d": 78, "Ag 4d": 2, "the rest": 19}, "states_at_the_fermi_level_per_eV_per_atom_of_its_element": {"Sc 3d": 0.89, "Ag 4d": 0.067, "C 2p": 0.029, "O 2p": 0.015}}, "structure": {"cell": {"a": 8.91}, "sites": [["Sc", "24e", 0.2481, 0, 0], ["Ag", "8c", 0.25, 0.25, 0.25], ["C", "4a", 0, 0, 0], ["O", "4b", 0.5, 0.5, 0.5]], "relaxed_in": "r²SCAN", "starting_structure": "a guess, made by putting other elements into another crystal's structure, and relaxing or resizing it with learned potentials"}, "ground_state": {"method": "r²SCAN", "program": "our DFT code", "energy_above_hull_meV_per_atom": 10, "magnetic_order": "ferromagnetic"}, "notes_on_the_results": {"notes": ["Within 1.5 eV of the Fermi level the density of states, per eV and atom and averaged over about 0.1 eV, is highest (1.39) at −0.40 eV. It stays above half of that from −0.58 to −0.28 eV. Within 1.5 eV of the Fermi level it is lowest (0.25) at the lower end of that range.", "The remaining notes are on the crystal's structure and ground state.", "DFT often gives a metal weak moments that the real one lacks, so this one's may not be real."]}, "run_times": {"this_property": ["Our DFT code, r²SCAN single point with density of states (10 atoms, 7×7×7 k-mesh, 13×13×13 k-mesh for the density of states, spin-polarised): 18 s on 16 vCPUs (AMD EPYC)."]}}